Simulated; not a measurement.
{"series": "Local modes of an atom on a site of Ga in wurtzite GaN", "what_changes": "the atom, with its charge", "about": "These values are gathered from the members' own records, and the series may have further members that aren't given here. A pair of members is compared in the methods that have both. The methods disagree on it if two put it in opposite orders, each by more than any stated margin, and it's otherwise too close to tell if one is within that margin. Signs are counted likewise. A percentage is null where the mean size is within the margin. Agreement between methods doesn't show that they're right.", "quantities": [{"quantity": "the harmonic wavenumber of the highest local vibrational mode of the defect's light atoms and their neighbours, in cm⁻¹", "methods_and_checks": ["Plane-wave PAW DFT in VASP, by finite displacements, in cells of 64 to 224 sites. Each method relaxes the defect itself, on one fixed lattice. A mode counts as local only outside the host's phonon bands, so a defect with none may still vibrate faster than one whose mode lies in a gap between them. Another method's value is for the mode that is highest in r²SCAN, though it may not be that method's own highest. It's r²SCAN's value times their ratio, which may be from a smaller cell or fewer k-points. A small v is a vacancy. For modes of heavier atoms, r²SCAN passed a check against 45 measured lines in semiconductors, with none in an oxide. It found no mode for one. Its harmonic values of the rest were 2.0% off on average and 9% at worst, and its changes between defects in one host were 8% off, with the right sign in 269 of the 270 that were over 3%. HSE06 was about 2% off, and PBEsol and RPBE 3 to 4% too low."], "members": [{"member": "Li_Ga(-2)", "note": "In r²SCAN it lies 2% above the host's phonon bands, but so near them that the longest longitudinal optical waves, which the cell lacks, may reach it. It's mostly a motion of the atoms about the light ones.", "r²SCAN": 759.0, "HSE06": 763.0, "PBEsol": 734.0, "RPBE": 738.0}, {"member": "Li_Ga(0)", "note": "In r²SCAN it lies in the gap between the host's phonon bands, from 342 to 538 cm⁻¹. The light atom with the largest share is Li (13%), which is nearest to N at 1.95 Å and N at 1.99 Å.", "r²SCAN": 486.0, "PBEsol": 461.0, "RPBE": 490.0}, {"member": "Be_Ga(-1)", "note": "In r²SCAN it lies in the gap between the host's phonon bands, from 342 to 538 cm⁻¹. The light atom with the largest share is Be (29%), which is nearest to N at 1.82 Å and N at 1.82 Å.", "r²SCAN": 477.0, "HSE06": 478.0, "PBEsol": 460.0, "RPBE": 466.0}, {"member": "B_Ga(+1)", "note": "In r²SCAN it lies 23% above the host's phonon bands. The light atom with the largest share is B (66%), which is nearest to N at 1.53 Å and N at 1.53 Å.", "r²SCAN": 912.0, "HSE06": 936.0}, {"member": "B_Ga(0)", "note": "In r²SCAN it lies 3% above the host's phonon bands, but so near them that the longest longitudinal optical waves, which the cell lacks, may reach it. The light atom with the largest share is B (36%), which is nearest to N at 1.66 Å and N at 1.66 Å.", "r²SCAN": 761.0, "HSE06": 775.0, "PBEsol": 747.0, "RPBE": 757.0}, {"member": "N_Ga(+1)", "note": "In r²SCAN it lies 4% above the host's phonon bands, but so near them that the longest longitudinal optical waves, which the cell lacks, may reach it. The light atom with the largest share is N (44%), which is nearest to N at 1.48 Å and N at 1.49 Å.", "r²SCAN": 772.0, "HSE06": 874.0, "PBEsol": 786.0, "RPBE": 765.0}, {"member": "N_Ga(+2)", "note": "In r²SCAN it lies 55% above the host's phonon bands. The light atom with the largest share is N (61%), which is nearest to N at 1.31 Å and N at 1.41 Å.", "r²SCAN": 1153.0, "HSE06": 1275.0, "PBEsol": 1145.0, "RPBE": 872.0}, {"member": "N_Ga(+3)", "note": "In r²SCAN it lies 52% above the host's phonon bands. The light atom with the largest share is N (62%), which is nearest to N at 1.31 Å and N at 1.40 Å.", "r²SCAN": 1126.0, "HSE06": 1241.0, "PBEsol": 1125.0, "RPBE": 1053.0}, {"member": "N_Ga(0)", "note": "In r²SCAN it lies 3% above the host's phonon bands, but so near them that the longest longitudinal optical waves, which the cell lacks, may reach it. The light atom with the largest share is N (29%), which is nearest to N at 1.55 Å and N at 1.55 Å. Its form may be metastable in r²SCAN. The defect's other atoms may have a mode that lies higher, and above the bands. It's sensitive to the cell's size.", "r²SCAN": 761.0, "PBEsol": 729.0, "RPBE": 745.0}, {"member": "Na_Ga(+1)", "note": "In r²SCAN it lies in the gap between the host's phonon bands, from 342 to 538 cm⁻¹. The light atom with the largest share is Na (14%), which is nearest to N at 2.21 Å and N at 2.21 Å. Its spin is undecided.", "r²SCAN": 479.0, "HSE06": 469.0, "PBEsol": 462.0, "RPBE": 480.0}, {"member": "Na_Ga(-1)", "note": "In r²SCAN it lies 3% above the host's phonon bands, but so near them that the longest longitudinal optical waves, which the cell lacks, may reach it. It's mostly a motion of the atoms about the light ones. A small gap between its levels may soften it.", "r²SCAN": 765.0, "HSE06": 778.0, "RPBE": 742.0}, {"member": "Na_Ga(-2)", "note": "In r²SCAN it lies 6% above the host's phonon bands, but so near them that the longest longitudinal optical waves, which the cell lacks, may reach it. It's mostly a motion of the atoms about the light ones.", "r²SCAN": 784.0, "HSE06": 787.0, "PBEsol": 761.0, "RPBE": 768.0}, {"member": "Na_Ga(0)", "note": "In r²SCAN it lies in the gap between the host's phonon bands, from 342 to 538 cm⁻¹. The light atom with the largest share is Na (16%), which is nearest to N at 2.19 Å and N at 2.21 Å. A small gap between its levels may soften it.", "r²SCAN": 503.0, "HSE06": 511.0, "PBEsol": 474.0, "RPBE": 496.0}, {"member": "Mg_Ga(-1)", "note": "In r²SCAN it lies in the gap between the host's phonon bands, from 342 to 538 cm⁻¹. The light atom with the largest share is Mg (41%), which is nearest to N at 2.03 Å and N at 2.03 Å.", "r²SCAN": 373.0, "HSE06": 374.0, "PBEsol": 361.0, "RPBE": 365.0}, {"member": "Al_Ga(0)", "note": "In r²SCAN it lies in the gap between the host's phonon bands, from 342 to 538 cm⁻¹. The light atom with the largest share is Al (50%), which is nearest to N at 1.89 Å and N at 1.89 Å.", "r²SCAN": 395.0, "HSE06": 396.0, "PBEsol": 382.0, "RPBE": 386.0}, {"member": "Si_Ga(+1)", "note": "In r²SCAN it lies 5% above the host's phonon bands, but so near them that the longest longitudinal optical waves, which the cell lacks, may reach it. The light atom with the largest share is Si (25%), which is nearest to N at 1.78 Å and N at 1.78 Å.", "r²SCAN": 777.0, "HSE06": 783.0, "PBEsol": 759.0, "RPBE": 776.0}, {"member": "P_Ga(+2)", "note": "In r²SCAN it lies 8% above the host's phonon bands. The light atom with the largest share is P (20%), which is nearest to N at 1.69 Å and N at 1.69 Å.", "r²SCAN": 800.0, "HSE06": 816.0, "PBEsol": 785.0, "RPBE": 797.0}], "agreement": {"margin": 10.0, "all methods": {"on_each_member's_sign": {"agree": 17, "disagree": 0}, "on_each_pair's_order": {"agree": 114, "disagree": 4, "too_close_to_tell": 16}}, "RPBE against r²SCAN": {"on_each_member's_sign": {"agree": 16, "disagree": 0}, "on_each_pair's_order": {"agree": 104, "disagree": 1, "too_close_to_tell": 15}, "mean_difference": -29.7, "mean_absolute_difference_as_percent_of_the_mean_size": 4.3, "mean_absolute_difference_in_changes_between_members_as_percent_of_their_mean_size": 18.7}, "HSE06 against r²SCAN": {"on_each_member's_sign": {"agree": 15, "disagree": 0}, "on_each_pair's_order": {"agree": 93, "disagree": 2, "too_close_to_tell": 10}, "mean_difference": 28.0, "mean_absolute_difference_as_percent_of_the_mean_size": 4.1, "mean_absolute_difference_in_changes_between_members_as_percent_of_their_mean_size": 16.0}, "PBEsol against r²SCAN": {"on_each_member's_sign": {"agree": 15, "disagree": 0}, "on_each_pair's_order": {"agree": 95, "disagree": 1, "too_close_to_tell": 9}, "mean_difference": -15.7, "mean_absolute_difference_as_percent_of_the_mean_size": 2.5, "mean_absolute_difference_in_changes_between_members_as_percent_of_their_mean_size": 4.7}}}]}